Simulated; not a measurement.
{"formula": "Na2Cm2Ti3O10", "space_group": "I4/mmm", "property": "orbital make-up of the electronic states", "method": {"name": "r²SCAN, with Löwdin's projections of the states", "program": "our DFT code", "known_error": "In our tests on 61 crystals, our DFT code and VASP agreed within 0.05 eV on a centre and 1 point on a share nine times in ten, but another choice of orbitals often changes a share by 10 to 60% of itself, and typically moves a centre by 0.1 eV, or by 0.3 for an early metal's d and 0.7 for a metal's p."}, "notes": ["Our DFT code projects the states on free atoms' orbitals, made orthogonal by Löwdin's method, and our own script averages over energy, so counts and shares are approximate.", "A shell's centre is the mean energy of the middle 80% of its filled states, over all its element's atoms, and its marks are the means around their 10% and 90% points. Its count includes its share of the bonds, so a formally empty shell has one too.", "What a shell has below the lowest energy that is counted, as in the 2s bands of N, O and F, is left out, so its count can be short.", "Energies are from the valence-band top, and states are counted down to −12 eV. A shell may have gaps between its marks, so its centre is a mean and needn't be a level. Weight in a distant band can pull a mark far out, and the centre too.", "In reality the 5f states of Cm are much changed by spin–orbit coupling and by correlation, which are left out, so their figures are only a rough guide.", "The shares of the highest filled and the lowest empty state are means over any states that are degenerate with them. Those within 0.3 eV can differ, since a flatter band nearby can outweigh that state.", "The rest of the states lies in shells that aren't named, such as most elements' outer s, or in no orbital, as between the atoms. Most metals' empty p shells aren't projected on, so their neighbours' counts and shares take in part of that weight.", "The d shell of Cm is wide enough to take in part of the neighbours' states, so its weight in the filled states can be too high.", "The remaining notes are on the crystal's structure and ground state.", "Nearly all the compounds of Cm from which the hull is built are copies of like elements' compounds, so a missing competing phase is likelier than usual.", "The gap in r²SCAN is typically 20 to 30% too narrow, by our tests.", "With spin–orbit coupling a gap in r²SCAN is usually too narrow, so it needn't be nearer the real one than the gap without.", "r²SCAN can choose the wrong magnetic order, or give one to a crystal that really has none."], "caution": "The crystal's structure or ground state is in some doubt; see the notes after the results.", "values": {"filled_shells": {"Cm 6d": {"electrons_per_atom": 1.1, "centre_eV": -3.19, "lower_mark_eV": -4.7, "upper_mark_eV": -1.1}, "Cm 5f": {"electrons_per_atom": 7.1, "centre_eV": -1.41, "lower_mark_eV": -2.4, "upper_mark_eV": -0.7}, "Ti 3d": {"electrons_per_atom": 2.0, "centre_eV": -3.49, "lower_mark_eV": -4.7, "upper_mark_eV": -1.7}, "O 2p": {"electrons_per_atom": 4.9, "centre_eV": -2.52, "lower_mark_eV": -4.5, "upper_mark_eV": -0.8}}, "shares_within_0.3_eV_of_the_valence_band_top_percent": {"O 2p": 75, "Cm 5f": 22, "Cm 6d": 2, "Ti 3d": 1, "the rest": 1}, "shares_within_0.3_eV_of_the_conduction_band_bottom_percent": {"Ti 3d": 91, "Cm 5f": 3, "Cm 6d": 3, "O 2p": 2}, "shares_of_the_highest_filled_state_percent": {"O 2p": 78, "Cm 5f": 20, "Ti 3d": 1, "Cm 6d": 1, "the rest": 1}, "shares_of_the_lowest_empty_state_percent": {"Ti 3d": 94, "Cm 6d": 4, "Cm 5f": 1}}, "structure": {"cell": {"a": 3.814, "c": 28.447}, "sites": [["Na", "4e", 0, 0, 0.2881], ["Cm", "4e", 0, 0, 0.4246], ["Ti", "2a", 0, 0, 0], ["Ti", "4e", 0, 0, 0.147], ["O", "4c", 0, 0.5, 0], ["O", "4e", 0, 0, 0.0676], ["O", "4e", 0, 0, 0.2082], ["O", "8g", 0, 0.5, 0.132]], "relaxed_in": "r²SCAN", "starting_structure": "a guess, made by putting other elements into another crystal's structure, with its cell estimated from like compounds, by learned potentials and a fit to DFT's volumes"}, "ground_state": {"method": "r²SCAN", "program": "our DFT code", "energy_above_hull_meV_per_atom": 37, "magnetic_order": "antiferromagnetic"}, "notes_on_the_results": {"notes": ["The remaining notes are on the crystal's structure and ground state.", "The ground state's band edges weren't searched for again with spin–orbit coupling, so its gap with that may be too wide."]}, "run_times": {"this_property": ["Our DFT code, r²SCAN single point with density of states (34 atoms, 5×5×5 k-mesh, 11×11×11 k-mesh for the density of states, spin-polarised): 11 min on 16 vCPUs (Intel Xeon)."]}}